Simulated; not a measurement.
{"formula": "Zr3TcHg2", "space_group": "P4/mmm", "property": "magnetic ground state among collinear orders", "method": {"name": "r²SCAN", "program": "dft", "known_error": "On metals with no moment on V to Ni or in an f shell in our tests, it told rightly whether a magnet has a net moment or is an antiferromagnet in 4 of 7, gave moments to 7 of 18 that have no magnetic order, and made weak magnets' moments several times too large. Its competing phases and elements may have used any of our builds. Put on one zero, their energies agreed within 0.13 meV per atom in nine of ten, but about one magnetic run in fifty ended in another state."}, "notes": ["The moments are spins alone, and a site's is that within a sphere whose radius is about 0.4 of its atom's shortest bond.", "A label such as Zr1 counts that element's sites, in the structure's order.", "The values with spin–orbit coupling rest on a further run, with no atom moved and the spins started along c. All the others leave it out."], "caution": "Some of these results are doubtful; see the notes after them.", "values": {"magnetic_order": "antiferromagnetic", "kind_of_order_is_decided_in_this_method": false, "net_moment_μB_per_formula_unit": 0.0, "site_moments_μB": {"Zr1": [0.23, -0.23]}, "with_spin_orbit": {"sizes_of_spin_moments_μB": {"Zr": 0.0}}, "without_it_on_the_same_k_points": {"sizes_of_spin_moments_μB": {"Zr": {"from": 0.0, "to": 0.15}}}, "list_of_orders": [{"order": "the ground state's order (spins opposed in half of the Zr1–Zr1 pairs at 3.35 Å and none at 10.83 Å)", "energy_meV_per_magnetic_atom": -4.9}, {"order": "spins opposed in half of the Zr1–Zr1 pairs at 3.35 Å and all at 10.83 Å", "energy_meV_per_magnetic_atom": -1.6}, {"order": "parallel spins (0.5 μB on Zr)", "energy_meV_per_magnetic_atom": 0}, {"order": "no moments", "energy_meV_per_magnetic_atom": 1.1}]}, "structure": {"cell": {"a": 3.354, "c": 10.828}, "sites": [["Zr", "1a", 0, 0, 0], ["Zr", "2g", 0, 0, 0.3567], ["Tc", "1d", 0.5, 0.5, 0.5], ["Hg", "2h", 0.5, 0.5, 0.178]], "relaxed_in": "r²SCAN", "starting_structure": "a guess, made by putting other elements into another crystal's structure, and relaxing or resizing it with learned potentials"}, "ground_state": {"method": "r²SCAN", "program": "dft", "energy_above_hull_meV_per_atom": 0}, "notes_on_the_results": {"notes": ["By their coarse meshes of k-points, the list's energies can be several meV off.", "The magnetic order is undecided, since the lowest states are too close to rank with confidence. The values are for one of them. Spins are opposed in half of the Zr1–Zr1 pairs at 3.35 Å and in all at 4.74 Å. The spins form alternating (100) layers, 3.4 Å apart. DFT often gives a metal weak moments that the real one lacks, so this one's may not be real.", "This is the lowest state found from seven collinear starts. The list's distances and energies, per magnetic atom, are from rougher runs with fewer k-points, on the structure relaxed from parallel spins. With the full k-points, and relaxed only where that promised a gain, this state lies 3.1 meV per magnetic atom below the state without moments. Relaxing this order promised next to no gain, so its structure is the one to which the parallel start relaxed. The atoms that count as magnetic here are 1/3 of the Zr.", "The moments vanish in a run with spin–orbit coupling, so the magnetic order that is given may exist only without it."]}}